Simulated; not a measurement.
{"series": "Whole layers on W(100)", "what_changes": "the metal", "about": "These values are gathered from the members' own records, and the series may have further members that aren't given here. A pair of members is compared in the methods that have both. The methods disagree on it if two put it in opposite orders, each by more than any stated margin, and it's otherwise too close to tell if one is within that margin. Signs are counted likewise. A percentage is null where the mean size is within the margin. Agreement between methods doesn't show that they're right.", "quantities": [{"quantity": "layer 1's energy per atom over the bulk metal, in eV", "methods_and_checks": ["Slab DFT in our DFT code, on pseudomorphic layers in the face's smallest cell, whose stacking r²SCAN+rVV10 chose and each method relaxed (VASP's values are single points). A negative first layer wets. This method missed our own mark against measurements. In r²SCAN+rVV10 the first layer's sign gave the observed growth in 29 of 35 pairs, and wrongly said 'wets' in 1 and 'does not wet' in 5, while guessing that metals alone are wetted gets 29. Most of the latter misses are cobalt's. Real growth needn't be in equilibrium, and no nitride or carbide was among those pairs. On twelve of their own faces, metals' layers, which should be zero, were within 0.04 eV of it (about 1% of their cohesive energies). The smallest cell can hold a layer that isn't stable. "], "members": [{"member": "Ag", "note": "Its own record lists doubts.", "r²SCAN+rVV10": -0.53, "PBEsol": -0.57, "rev-vdW-DF2": -0.57, "RPBE": -0.61}, {"member": "Al", "note": "Its own record lists doubts.", "r²SCAN+rVV10": -2.03, "PBEsol": -1.86, "rev-vdW-DF2": -1.8, "RPBE": -1.72}, {"member": "Au", "note": "Its own record lists doubts.", "r²SCAN+rVV10": -0.92, "PBEsol": -0.93, "rev-vdW-DF2": -0.93, "RPBE": -0.99}, {"member": "Cu", "note": "Its own record lists doubts.", "r²SCAN+rVV10": -0.52, "PBEsol": -0.51, "rev-vdW-DF2": -0.52, "RPBE": -0.56}, {"member": "Fe", "note": "Its own record lists doubts.", "r²SCAN+rVV10": -0.61, "PBEsol": -0.62, "rev-vdW-DF2": -0.59, "RPBE": -0.61}, {"member": "Hf", "note": "Its own record lists doubts.", "r²SCAN+rVV10": -1.69, "PBEsol": -1.58, "rev-vdW-DF2": -1.52, "RPBE": -1.45}, {"member": "Ir", "note": "Its own record lists doubts.", "r²SCAN+rVV10": -1.08, "PBEsol": -0.94, "rev-vdW-DF2": -0.97, "RPBE": -1.06}, {"member": "Mg", "note": "Its own record lists doubts.", "r²SCAN+rVV10": -1.46, "PBEsol": -1.37, "rev-vdW-DF2": -1.33, "RPBE": -1.21}, {"member": "Mo", "note": "Its own record lists doubts.", "r²SCAN+rVV10": -0.55, "PBEsol": -0.47, "rev-vdW-DF2": -0.44, "RPBE": -0.49}, {"member": "Nb", "note": "Its own record lists doubts.", "r²SCAN+rVV10": -1.02, "PBEsol": -0.88, "rev-vdW-DF2": -0.83, "RPBE": -0.85}, {"member": "Ni", "note": "Its own record lists doubts.", "r²SCAN+rVV10": -0.77, "PBEsol": -0.81, "rev-vdW-DF2": -0.81, "RPBE": -0.85}, {"member": "Os", "note": "Its own record lists doubts.", "r²SCAN+rVV10": -0.55, "PBEsol": -0.4, "rev-vdW-DF2": -0.44, "RPBE": -0.51}, {"member": "Pb", "note": "Its own record lists doubts.", "r²SCAN+rVV10": -1.46, "PBEsol": -1.34, "rev-vdW-DF2": -1.24, "RPBE": -1.17}, {"member": "Pd", "note": "Its own record lists doubts.", "r²SCAN+rVV10": -1.17, "PBEsol": -1.15, "rev-vdW-DF2": -1.13, "RPBE": -1.22}, {"member": "Pt", "note": "Its own record lists doubts.", "r²SCAN+rVV10": -1.39, "PBEsol": -1.3, "rev-vdW-DF2": -1.31, "RPBE": -1.4}, {"member": "Re", "note": "Its own record lists doubts.", "r²SCAN+rVV10": -0.47, "PBEsol": -0.33, "rev-vdW-DF2": -0.34, "RPBE": -0.39}, {"member": "Rh", "note": "Its own record lists doubts.", "r²SCAN+rVV10": -1.33, "PBEsol": -1.22, "rev-vdW-DF2": -1.2, "RPBE": -1.3}, {"member": "Ta", "note": "Its own record lists doubts.", "r²SCAN+rVV10": -0.78, "PBEsol": -0.7, "rev-vdW-DF2": -0.67, "RPBE": -0.67}, {"member": "Ti", "note": "Its own record lists doubts.", "r²SCAN+rVV10": -1.75, "PBEsol": -1.62, "rev-vdW-DF2": -1.54, "RPBE": -1.51}, {"member": "V", "note": "Its own record lists doubts.", "r²SCAN+rVV10": -1.17, "PBEsol": -0.81, "rev-vdW-DF2": -0.77, "RPBE": -0.87}, {"member": "Zn", "note": "Its own record lists doubts.", "r²SCAN+rVV10": -1.45, "PBEsol": -1.35, "rev-vdW-DF2": -1.31, "RPBE": -1.3}, {"member": "Zr", "note": "Its own record lists doubts.", "r²SCAN+rVV10": -1.79, "PBEsol": -1.66, "rev-vdW-DF2": -1.59, "RPBE": -1.54}], "agreement": {"margin": 0.04, "PBEsol against r²SCAN+rVV10": {"on_each_member's_sign": {"agree": 22, "disagree": 0}, "on_each_pair's_order": {"agree": 211, "disagree": 4, "too_close_to_tell": 16}, "mean_difference": 0.0941, "mean_absolute_difference_as_percent_of_the_mean_size": 9.3, "mean_absolute_difference_in_changes_between_members_as_percent_of_their_mean_size": 16.6}, "rev-vdW-DF2 against r²SCAN+rVV10": {"on_each_member's_sign": {"agree": 22, "disagree": 0}, "on_each_pair's_order": {"agree": 206, "disagree": 5, "too_close_to_tell": 20}, "mean_difference": 0.12, "mean_absolute_difference_as_percent_of_the_mean_size": 11.5, "mean_absolute_difference_in_changes_between_members_as_percent_of_their_mean_size": 20.7}, "RPBE against r²SCAN+rVV10": {"on_each_member's_sign": {"agree": 22, "disagree": 0}, "on_each_pair's_order": {"agree": 204, "disagree": 9, "too_close_to_tell": 18}, "mean_difference": 0.1, "mean_absolute_difference_as_percent_of_the_mean_size": 11.7, "mean_absolute_difference_in_changes_between_members_as_percent_of_their_mean_size": 28.4}}}, {"quantity": "layer 2's energy per atom over the bulk metal, in eV", "methods_and_checks": ["Slab DFT in our DFT code, on pseudomorphic layers in the face's smallest cell, whose stacking r²SCAN+rVV10 chose and each method relaxed (VASP's values are single points). A negative first layer wets. This method missed our own mark against measurements. In r²SCAN+rVV10 the first layer's sign gave the observed growth in 29 of 35 pairs, and wrongly said 'wets' in 1 and 'does not wet' in 5, while guessing that metals alone are wetted gets 29. Most of the latter misses are cobalt's. Real growth needn't be in equilibrium, and no nitride or carbide was among those pairs. On twelve of their own faces, metals' layers, which should be zero, were within 0.04 eV of it (about 1% of their cohesive energies). The smallest cell can hold a layer that isn't stable. "], "members": [{"member": "Ag", "note": "Its own record lists doubts.", "r²SCAN+rVV10": -0.09, "PBEsol": -0.06, "rev-vdW-DF2": -0.06, "RPBE": -0.06}, {"member": "Al", "note": "Its own record lists doubts.", "r²SCAN+rVV10": 0.13, "PBEsol": 0.1, "rev-vdW-DF2": 0.07, "RPBE": 0.1}, {"member": "Au", "note": "Its own record lists doubts.", "r²SCAN+rVV10": -0.08, "PBEsol": -0.05, "rev-vdW-DF2": -0.05, "RPBE": -0.06}, {"member": "Cu", "note": "Its own record lists doubts.", "r²SCAN+rVV10": -0.26, "PBEsol": -0.22, "rev-vdW-DF2": -0.23, "RPBE": -0.25}, {"member": "Fe", "note": "Its own record lists doubts.", "r²SCAN+rVV10": -0.08, "PBEsol": 0.15, "rev-vdW-DF2": 0.08, "RPBE": -0.05}, {"member": "Hf", "note": "Its own record lists doubts.", "r²SCAN+rVV10": 0.16, "PBEsol": 0.13, "rev-vdW-DF2": 0.12, "RPBE": 0.16}, {"member": "Ir", "note": "Its own record lists doubts.", "r²SCAN+rVV10": 0.84, "PBEsol": 0.82, "rev-vdW-DF2": 0.78, "RPBE": 0.74}, {"member": "Mg", "note": "Its own record lists doubts.", "r²SCAN+rVV10": 0.01, "PBEsol": 0.02, "rev-vdW-DF2": 0.0, "RPBE": 0.03}, {"member": "Mo", "note": "Its own record lists doubts.", "r²SCAN+rVV10": -0.01, "PBEsol": -0.01, "rev-vdW-DF2": 0.0, "RPBE": -0.01}, {"member": "Nb", "note": "Its own record lists doubts.", "r²SCAN+rVV10": -0.06, "PBEsol": -0.03, "rev-vdW-DF2": -0.04, "RPBE": -0.05}, {"member": "Ni", "note": "Its own record lists doubts.", "r²SCAN+rVV10": -0.09, "PBEsol": -0.14, "rev-vdW-DF2": -0.18, "RPBE": -0.2}, {"member": "Os", "note": "Its own record lists doubts.", "r²SCAN+rVV10": 1.27, "PBEsol": 1.22, "rev-vdW-DF2": 1.19, "RPBE": 1.14}, {"member": "Pb", "note": "Its own record lists doubts.", "r²SCAN+rVV10": -0.02, "PBEsol": 0.08, "rev-vdW-DF2": 0.11, "RPBE": 0.16}, {"member": "Pd", "note": "Its own record lists doubts.", "r²SCAN+rVV10": -0.32, "PBEsol": -0.29, "rev-vdW-DF2": -0.27, "RPBE": -0.28}, {"member": "Pt", "note": "Its own record lists doubts.", "r²SCAN+rVV10": -0.17, "PBEsol": -0.11, "rev-vdW-DF2": -0.11, "RPBE": -0.15}, {"member": "Re", "note": "Its own record lists doubts.", "r²SCAN+rVV10": 0.3, "PBEsol": 0.33, "rev-vdW-DF2": 0.33, "RPBE": 0.3}, {"member": "Rh", "note": "Its own record lists doubts.", "r²SCAN+rVV10": 0.35, "PBEsol": 0.39, "rev-vdW-DF2": 0.35, "RPBE": 0.31}, {"member": "Ta", "note": "Its own record lists doubts.", "r²SCAN+rVV10": -0.2, "PBEsol": -0.16, "rev-vdW-DF2": -0.16, "RPBE": -0.17}, {"member": "Ti", "note": "Its own record lists doubts.", "r²SCAN+rVV10": 0.02, "PBEsol": -0.01, "rev-vdW-DF2": -0.02, "RPBE": 0.03}, {"member": "V", "note": "Its own record lists doubts.", "r²SCAN+rVV10": -0.03, "PBEsol": -0.06, "rev-vdW-DF2": -0.07, "RPBE": -0.06}, {"member": "Zn", "note": "Its own record lists doubts.", "r²SCAN+rVV10": 0.11, "PBEsol": 0.09, "rev-vdW-DF2": 0.06, "RPBE": 0.09}, {"member": "Zr", "note": "Its own record lists doubts.", "r²SCAN+rVV10": 0.19, "PBEsol": 0.17, "rev-vdW-DF2": 0.16, "RPBE": 0.19}], "agreement": {"margin": 0.04, "PBEsol against r²SCAN+rVV10": {"on_each_member's_sign": {"agree": 15, "disagree": 1, "too_close_to_tell": 6}, "on_each_pair's_order": {"agree": 186, "disagree": 7, "too_close_to_tell": 38}, "mean_difference": 0.0177, "mean_absolute_difference_as_percent_of_the_mean_size": 19.8, "mean_absolute_difference_in_changes_between_members_as_percent_of_their_mean_size": 17.5}, "rev-vdW-DF2 against r²SCAN+rVV10": {"on_each_member's_sign": {"agree": 15, "disagree": 1, "too_close_to_tell": 6}, "on_each_pair's_order": {"agree": 183, "disagree": 6, "too_close_to_tell": 42}, "mean_difference": 0.00409, "mean_absolute_difference_as_percent_of_the_mean_size": 22.8, "mean_absolute_difference_in_changes_between_members_as_percent_of_their_mean_size": 20.3}, "RPBE against r²SCAN+rVV10": {"on_each_member's_sign": {"agree": 17, "disagree": 0, "too_close_to_tell": 5}, "on_each_pair's_order": {"agree": 193, "disagree": 3, "too_close_to_tell": 35}, "mean_difference": -0.00273, "mean_absolute_difference_as_percent_of_the_mean_size": 18.0, "mean_absolute_difference_in_changes_between_members_as_percent_of_their_mean_size": 18.0}}}, {"quantity": "the first layer buried under the substrate's top one, over lying on it, in eV per atom", "methods_and_checks": ["Slab DFT in our DFT code, on pseudomorphic layers in the face's smallest cell, whose stacking r²SCAN+rVV10 chose and each method relaxed (VASP's values are single points). A negative first layer wets. This method missed our own mark against measurements. In r²SCAN+rVV10 the first layer's sign gave the observed growth in 29 of 35 pairs, and wrongly said 'wets' in 1 and 'does not wet' in 5, while guessing that metals alone are wetted gets 29. Most of the latter misses are cobalt's. Real growth needn't be in equilibrium, and no nitride or carbide was among those pairs. On twelve of their own faces, metals' layers, which should be zero, were within 0.04 eV of it (about 1% of their cohesive energies). The smallest cell can hold a layer that isn't stable. "], "members": [{"member": "Ag", "note": "Its own record lists doubts.", "r²SCAN+rVV10": 3.37, "PBEsol": 3.19, "rev-vdW-DF2": 3.19, "RPBE": 3.34}, {"member": "Al", "note": "Its own record lists doubts.", "r²SCAN+rVV10": 2.53, "PBEsol": 2.41, "rev-vdW-DF2": 2.32, "RPBE": 2.22}, {"member": "Au", "note": "Its own record lists doubts.", "r²SCAN+rVV10": 2.92, "PBEsol": 2.75, "rev-vdW-DF2": 2.77, "RPBE": 2.9}, {"member": "Cu", "note": "Its own record lists doubts.", "r²SCAN+rVV10": 1.61, "PBEsol": 1.59, "rev-vdW-DF2": 1.6, "RPBE": 1.67}, {"member": "Fe", "note": "Its own record lists doubts.", "r²SCAN+rVV10": 1.05, "PBEsol": 0.89, "rev-vdW-DF2": 0.86, "RPBE": 0.93}, {"member": "Hf", "note": "Its own record lists doubts.", "r²SCAN+rVV10": 2.02, "PBEsol": 1.98, "rev-vdW-DF2": 1.87, "RPBE": 1.87}, {"member": "Ir", "note": "Its own record lists doubts.", "r²SCAN+rVV10": 1.44, "PBEsol": 1.3, "rev-vdW-DF2": 1.3, "RPBE": 1.35}, {"member": "Mg", "note": "Its own record lists doubts.", "r²SCAN+rVV10": 3.75, "PBEsol": 3.64, "rev-vdW-DF2": 3.47, "RPBE": 3.4}, {"member": "Mo", "note": "Its own record lists doubts.", "r²SCAN+rVV10": 0.5, "PBEsol": 0.43, "rev-vdW-DF2": 0.41, "RPBE": 0.45}, {"member": "Nb", "note": "Its own record lists doubts.", "r²SCAN+rVV10": 0.99, "PBEsol": 0.91, "rev-vdW-DF2": 0.86, "RPBE": 0.88}, {"member": "Ni", "note": "Its own record lists doubts.", "r²SCAN+rVV10": 1.17, "PBEsol": 1.15, "rev-vdW-DF2": 1.13, "RPBE": 1.2}, {"member": "Os", "note": "Its own record lists doubts.", "r²SCAN+rVV10": 0.98, "PBEsol": 0.86, "rev-vdW-DF2": 0.87, "RPBE": 0.91}, {"member": "Pb", "note": "Its own record lists doubts.", "r²SCAN+rVV10": 4.65, "PBEsol": 4.48, "rev-vdW-DF2": 4.38, "RPBE": 4.37}, {"member": "Pd", "note": "Its own record lists doubts.", "r²SCAN+rVV10": 2.56, "PBEsol": 2.36, "rev-vdW-DF2": 2.36, "RPBE": 2.52}, {"member": "Pt", "note": "Its own record lists doubts.", "r²SCAN+rVV10": 2.09, "PBEsol": 1.92, "rev-vdW-DF2": 1.93, "RPBE": 2.02}, {"member": "Re", "note": "Its own record lists doubts.", "r²SCAN+rVV10": 0.37, "PBEsol": 0.33, "rev-vdW-DF2": 0.34, "RPBE": 0.36}, {"member": "Rh", "note": "Its own record lists doubts.", "r²SCAN+rVV10": 1.88, "PBEsol": 1.71, "rev-vdW-DF2": 1.69, "RPBE": 1.79}, {"member": "Ta", "note": "Its own record lists doubts.", "r²SCAN+rVV10": 0.59, "PBEsol": 0.61, "rev-vdW-DF2": 0.56, "RPBE": 0.57}, {"member": "Ti", "note": "Its own record lists doubts.", "r²SCAN+rVV10": 1.63, "PBEsol": 1.52, "rev-vdW-DF2": 1.42, "RPBE": 1.47}, {"member": "V", "note": "Its own record lists doubts.", "r²SCAN+rVV10": 0.91, "PBEsol": 0.61, "rev-vdW-DF2": 0.56, "RPBE": 0.68}, {"member": "Zn", "note": "Its own record lists doubts.", "r²SCAN+rVV10": 2.48, "PBEsol": 2.4, "rev-vdW-DF2": 2.39, "RPBE": 2.45}, {"member": "Zr", "note": "Its own record lists doubts.", "r²SCAN+rVV10": 2.39, "PBEsol": 2.3, "rev-vdW-DF2": 2.16, "RPBE": 2.15}], "agreement": {"margin": 0.04, "PBEsol against r²SCAN+rVV10": {"on_each_member's_sign": {"agree": 22, "disagree": 0}, "on_each_pair's_order": {"agree": 222, "disagree": 1, "too_close_to_tell": 8}, "mean_difference": -0.115, "mean_absolute_difference_as_percent_of_the_mean_size": 6.2, "mean_absolute_difference_in_changes_between_members_as_percent_of_their_mean_size": 6.6}, "rev-vdW-DF2 against r²SCAN+rVV10": {"on_each_member's_sign": {"agree": 22, "disagree": 0}, "on_each_pair's_order": {"agree": 223, "disagree": 1, "too_close_to_tell": 7}, "mean_difference": -0.156, "mean_absolute_difference_as_percent_of_the_mean_size": 8.2, "mean_absolute_difference_in_changes_between_members_as_percent_of_their_mean_size": 8.0}, "RPBE against r²SCAN+rVV10": {"on_each_member's_sign": {"agree": 22, "disagree": 0}, "on_each_pair's_order": {"agree": 226, "disagree": 1, "too_close_to_tell": 4}, "mean_difference": -0.108, "mean_absolute_difference_as_percent_of_the_mean_size": 6.1, "mean_absolute_difference_in_changes_between_members_as_percent_of_their_mean_size": 10.0}}}]}